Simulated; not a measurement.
{"material": "P4/mmm NbIr(100) on Fm-3m Mg₂Ge(111)", "family": "metals on semiconductors and insulators", "design": {"substrate": "Mg2Ge", "film": "NbIr", "fit": 1}, "method": "One abrupt interface between two stoichiometric slabs in vacuum, at 0 K, with the film strained to the substrate. Indices are on the axes of each space group's standard setting. Each crystal was relaxed beforehand in r²SCAN+rVV10 in VASP. The learned potential PET-MAD ranked its faces and endings, and with D3 chose the arrangement, and but for magnetic metals and some other magnets set the film's thinning and inner displacements and each slab's far face, which DFT holds as they are. r²SCAN+rVV10 in our DFT code (PAW, 480 eV, dipole correction) relaxed up to 6 Å on each side of the interface, and the same atoms of each slab alone, for up to three pairs of endings. The values are those of the pair with the highest work of separation less the cost of its two cuts, which is the potential's less what the bare slabs gain in DFT. Band edges are those of the unstrained bulk crystals in HSE06, plus any spin–orbit shift from r²SCAN in VASP, lined up by the atoms' potentials in each slab's middle, and followed to the interface along any field there.", "check_against_measurements": {"summary": "The barriers were compared with published measurements on 249 pairs, whatever face was measured and with a pair's two barriers related by its measured gap, and were 0.45 eV off for electrons and 0.53 for holes (root mean square), with the largest misses on wide gaps. Their differences between two substrates under one metal beat predicting none, though for electrons only narrowly without the gaps of over 5 eV, but those between two metals on one substrate didn't: they were 0.44 eV off against 0.38, though 70% of those measured at 0.2 eV or more had the right sign. The works were compared with those of 62 pairs, mostly from liquid drops on ceramics or glass and then raised by 28% (the median by which the solid metals' calculated surface energies exceed their liquids' measured surface tensions), and were 0.76 J/m² too high on average, most of all on nitrides, SiC and diamond, and their differences were worse than predicting none (1.04 against 0.54 J/m²). The dipole is unchecked. Where two metals' barriers were calculated to differ by 0.65 eV or more, the measured difference was typically a third of that, so a ranking of metals is the calculation's, and may not hold in real contacts. The 25 electron barriers that were calculated at 0.6 eV or less, with 1.5 eV or more for holes, were 0.5 eV too low on average. About a fifth of the library was added after this comparison: most of its magnets, ordered alloys and semimetals, every crystal of over 24 atoms, and those with Pr, Nd or a noble gas. Eleven electron barriers with those metals, seven of them Cr's, were then 0.77 eV off, or 0.43 without Cr on BN, which was 2.2 eV too low. Three more were stopped unfinished.", "properties": {"electron barrier": {"bar": "missed, with an error in a change of substrate of 0.63 eV, against a bar of 0.40 and 1.31 for predicting no change", "least_change_taken_as_resolved": "0.65 eV"}, "hole barrier": {"bar": "missed, with an error in a change of substrate of 0.80 eV, against a bar of 0.40 and 1.71 for predicting no change", "least_change_taken_as_resolved": "0.8 eV"}}, "failed": {"a barrier's change between two metals on one substrate": "an error of 0.44 eV, against a bar of 0.40 and 0.38 for predicting no change", "work of separation": "an error in a change of 1.04 J/m², against a bar of 0.45 and 0.54 for predicting no change"}}, "known_limit": "Against measurements of liquid metals on crystals with a gap, this method's works of separation did worse than predicting no change. They are those of ideal, clean faces, and can be many times the measured ones, above all on diamond, SiC and nitrides. Our DFT code often warns that a k-mesh, which is shifted off Γ, lacks the crystal's symmetry. For 107 bulk crystals with that warning, the HSE06 gaps were within 0.1 eV of VASP's. Its effect on the slabs is untested.", "warnings": ["Nothing tests how far the two crystals would react in time, or whether this interface could be grown. Other faces, endings or oxygen contents can give very different values."], "substrate": {"formula": "Mg2Ge", "space_group": "Fm-3m", "lattice_lengths_A": [6.343, 6.343, 6.343], "face": "(111)", "cells_in_the_ending": 1, "outer_planes_before_relaxing": "Mg, Ge at 0.9 Å, Mg at 1.8 Å", "on_the_relaxed_bare_face": "each element's outermost atom lies at a depth of 0.0 Å for Mg and 0.7 Å for Ge", "hse06_gap_eV": 0.42, "r2scan_rvv10_gap_without_spin_orbit_coupling_eV": 0.39, "spin_orbit_coupling_included": true, "bare_ionisation_energy_eV": 3.32, "bare_electron_affinity_eV": 2.9}, "film": {"formula": "NbIr", "space_group": "P4/mmm", "lattice_lengths_A": [2.853, 2.853, 3.857], "face": "(100)", "cells_in_the_ending": 1, "outer_planes_before_relaxing": "Ir, Nb at 1.4 Å, Ir at 2.9 Å", "on_the_relaxed_bare_face": "each element's outermost atom lies at a depth of 0.0 Å for Ir and 1.0 Å for Nb", "note": "The lattice lengths are the unstrained crystal's, and the bare levels the strained film's.", "bare_work_function_eV": 4.68}, "fit": "6 cells of NbIr(100) on 4 of Mg₂Ge(111), with [001] along [1-21], in 69.7 Å² and 144 atoms; the film is strained by +4.8% and +0.7% in the plane and −2.1% along its normal", "values": {"electron_barrier_eV": 0.17, "hole_barrier_eV": 0.26, "work_of_separation_J_per_m2": 3.02, "shortest_distance_across_A": 2.52, "interface_dipole_eV": 1.61}, "standard_errors": {}, "definitions": {"electron_barrier_eV": "The substrate's conduction edge less the Fermi level.", "hole_barrier_eV": "The Fermi level less the substrate's valence edge.", "work_of_separation_J_per_m2": "The energy to part the interface into two relaxed slabs, with the film still strained.", "shortest_distance_across_A": "The shortest distance between an atom of the substrate and one of the film.", "interface_dipole_eV": "How far joining raises the film's levels against the substrate's, from where a common vacuum level puts them."}, "search": ["the learned potential PET-MAD, with D3's dispersion, relaxed 32 placings of 2 pairs of endings, and has a work of separation of 3.36 J/m² for this one", "Mg₂Ge ends, before relaxing and in one cell of its face, in Mg, Ge at 0.9 Å, Mg at 1.8 Å", "NbIr ends, before relaxing and in one cell of its face, in Ir, Nb at 1.4 Å, Ir at 2.9 Å", "NbIr's (100) is (110) on the fcc-like axes that are often used for it"], "other_endings": ["in the same DFT with NbIr ending in Nb, Ir at 1.4 Å, Nb at 2.9 Å, which ranks 0.88 J/m² behind: electron barrier −0.07 eV, hole barrier 0.49 eV, dipole +0.95 eV and work of separation 2.11 J/m², with a bare work function of 3.78 eV for NbIr and Nb–Mg nearest across (its joined cell's furthest atom, of Mg, moved 0.42 Å; less sure, for charge in r²SCAN's own bands and a negative barrier)"], "bonding": "shortest distance across 2.52 Å (Ir–Ge, the film's atom first); contacts within 1.17 times their covalent radii and 0.7 Å of both atoms' shortest: Ir–Ge 8.6 per nm² at 2.52–2.70 Å, Ir–Mg 23.0 per nm² at 2.67–3.27 Å, Nb–Mg 8.6 per nm² at 2.88–3.19 Å", "structure": {"cell_A": [[0.0, 7.768, 0.0], [-8.97, 0.0, 0.0], [0.0, 0.0, 50.4]], "symbols": "Mg Ge Mg Mg Ge Mg Mg Ge Mg Mg Ge Mg Mg Ge Mg Mg Ge Mg Mg Ge Mg Mg Ge Mg Mg Ge Mg Mg Ge Mg Mg Ge Mg Mg Ge Mg Mg Ge Mg Mg Ge Mg Mg Ge Mg Mg Ge Mg Mg Ge Mg Mg Ge Mg Mg Ge Mg Mg Ge Mg Mg Ge Mg Mg Ge Mg Mg Ge Mg Mg Ge Mg Mg Ge Mg Mg Ge Mg Mg Ge Mg Mg Ge Mg Nb Ir Nb Ir Nb Ir Nb Ir Nb Ir Nb Ir Nb Ir Nb Ir Nb Ir Nb Ir Nb Ir Nb Ir Nb Ir Nb Ir Nb Ir Nb Ir Nb Ir Nb Ir Nb Ir Nb Ir Nb Ir Nb Ir Nb Ir Nb Ir Nb Ir Nb Ir Nb Ir Nb Ir Nb Ir Nb Ir", "substrate_atoms": 84, "positions_from_the_learned_potential_A": [[-4.49, 2.59, 6.54], [-4.49, 7.77, 7.24], [-2.24, 1.3, 8.24], [-4.48, 7.77, 10.04], [-2.24, 1.29, 10.98], [-4.48, 2.59, 11.88], [-2.24, 1.29, 13.71], [-4.48, 2.59, 14.63], [-4.48, -0.0, 15.54], [-4.48, 2.59, 17.37], [-4.48, -0.0, 18.29], [-2.24, 1.29, 19.2], [-4.48, -0.0, 21.04], [-2.24, 1.29, 21.95], [-4.48, 2.59, 22.87], [-2.24, 1.29, 24.7], [-4.47, 2.6, 25.58], [-4.45, 7.76, 26.41], [-4.48, 2.65, 28.27], [-4.47, 0.01, 29.01], [-2.37, 1.33, 30.05], [-6.73, 6.47, 6.54], [-6.73, 3.88, 7.24], [-4.48, 5.18, 8.24], [-6.73, 3.88, 10.04], [-4.48, 5.18, 10.98], [-6.73, 6.47, 11.88], [-4.48, 5.18, 13.71], [-6.73, 6.47, 14.63], [-6.73, 3.88, 15.54], [-6.73, 6.47, 17.37], [-6.73, 3.88, 18.29], [-4.48, 5.18, 19.2], [-6.73, 3.88, 21.04], [-4.48, 5.18, 21.95], [-6.73, 6.47, 22.87], [-4.48, 5.18, 24.7], [-6.75, 6.49, 25.58], [-6.76, 3.87, 26.42], [-6.73, 6.53, 28.27], [-6.74, 3.9, 29.01], [-4.81, 5.32, 30.13], [-0.0, 2.59, 6.54], [-0.0, 7.77, 7.24], [-6.73, 1.3, 8.24], [-8.97, 7.77, 10.04], [-6.73, 1.29, 10.98], [-0.0, 2.59, 11.88], [-6.73, 1.29, 13.71], [-8.97, 2.59, 14.63], [0.0, 0.0, 15.54], [-8.97, 2.59, 17.37], [0.0, 0.0, 18.29], [-6.73, 1.29, 19.2], [0.0, 0.0, 21.04], [-6.73, 1.29, 21.95], [-8.97, 2.59, 22.87], [-6.73, 1.29, 24.7], [-0.03, 2.57, 25.65], [-0.02, 0.01, 26.6], [-0.02, 2.6, 28.55], [-8.82, 0.06, 29.42], [-6.39, 1.44, 30.13], [-2.24, 6.47, 6.54], [-2.24, 3.88, 7.24], [-8.97, 5.18, 8.24], [-2.24, 3.88, 10.04], [-8.97, 5.18, 10.98], [-2.24, 6.47, 11.88], [-0.0, 5.18, 13.71], [-2.24, 6.47, 14.63], [-2.24, 3.88, 15.54], [-2.24, 6.47, 17.37], [-2.24, 3.88, 18.29], [-0.0, 5.18, 19.2], [-2.24, 3.88, 21.04], [0.0, 5.18, 21.95], [-2.24, 6.47, 22.87], [0.0, 5.18, 24.7], [-2.21, 6.46, 25.65], [-2.22, 3.89, 26.6], [-2.22, 6.49, 28.55], [-2.39, 3.94, 29.42], [-8.83, 5.21, 30.05], [-2.6, 5.33, 43.86], [-4.1, 7.26, 42.8], [-2.6, 5.33, 41.23], [-4.09, 7.27, 39.89], [-2.6, 5.33, 38.49], [-4.09, 7.27, 37.09], [-2.58, 5.33, 35.61], [-4.09, 7.26, 34.29], [-2.72, 5.35, 32.63], [-4.15, 7.53, 31.5], [-2.6, 1.44, 43.86], [-4.1, 3.38, 42.8], [-2.6, 1.44, 41.23], [-4.09, 3.38, 39.89], [-2.6, 1.44, 38.49], [-4.09, 3.38, 37.09], [-2.61, 1.45, 35.74], [-4.09, 3.4, 34.27], [-2.54, 1.43, 32.95], [-3.96, 3.21, 31.47], [-5.59, 5.33, 43.86], [-7.09, 7.26, 42.8], [-5.59, 5.33, 41.23], [-7.08, 7.27, 39.89], [-5.59, 5.33, 38.49], [-7.08, 7.27, 37.09], [-5.6, 5.33, 35.71], [-7.1, 7.29, 34.27], [-5.55, 5.37, 32.92], [-7.24, 7.09, 31.47], [-5.59, 1.44, 43.86], [-7.09, 3.38, 42.8], [-5.59, 1.44, 41.23], [-7.08, 3.38, 39.89], [-5.59, 1.44, 38.49], [-7.08, 3.38, 37.09], [-5.59, 1.45, 35.71], [-7.1, 3.37, 34.29], [-5.65, 1.49, 32.92], [-7.05, 3.65, 31.5], [-8.58, 5.33, 43.86], [-1.11, 7.26, 42.8], [-8.58, 5.33, 41.23], [-1.1, 7.27, 39.89], [-8.58, 5.33, 38.49], [-1.1, 7.27, 37.09], [-8.57, 5.33, 35.74], [-1.12, 7.27, 34.28], [-8.66, 5.32, 32.95], [-1.12, 7.26, 31.53], [-8.58, 1.44, 43.86], [-1.11, 3.38, 42.8], [-8.58, 1.44, 41.23], [-1.1, 3.38, 39.89], [-8.58, 1.44, 38.49], [-1.1, 3.38, 37.09], [-8.6, 1.44, 35.61], [-1.1, 3.38, 34.28], [-8.49, 1.46, 32.63], [-1.11, 3.38, 31.52]], "relaxed_positions_A": [[-4.49, 2.59, 6.54], [-4.49, 7.77, 7.24], [-2.24, 1.3, 8.24], [-4.48, 7.77, 10.04], [-2.24, 1.29, 10.98], [-4.48, 2.59, 11.88], [-2.24, 1.29, 13.71], [-4.48, 2.59, 14.63], [-4.48, 0.0, 15.54], [-4.48, 2.59, 17.37], [-4.48, 0.0, 18.29], [-2.24, 1.29, 19.2], [-4.48, 0.0, 21.04], [-2.24, 1.29, 21.95], [-4.48, 2.59, 22.87], [-2.24, 1.29, 24.7], [-4.47, 2.6, 25.59], [-4.46, 7.76, 26.44], [-4.47, 2.64, 28.3], [-4.45, 0.01, 29.06], [-2.35, 1.32, 30.12], [-6.73, 6.47, 6.54], [-6.73, 3.88, 7.24], [-4.48, 5.18, 8.24], [-6.73, 3.88, 10.04], [-4.48, 5.18, 10.98], [-6.73, 6.47, 11.88], [-4.48, 5.18, 13.71], [-6.73, 6.47, 14.63], [-6.73, 3.88, 15.54], [-6.73, 6.47, 17.37], [-6.73, 3.88, 18.29], [-4.48, 5.18, 19.2], [-6.73, 3.88, 21.04], [-4.48, 5.18, 21.95], [-6.73, 6.47, 22.87], [-4.48, 5.18, 24.7], [-6.74, 6.49, 25.59], [-6.75, 3.88, 26.44], [-6.73, 6.52, 28.3], [-6.75, 3.89, 29.06], [-4.81, 5.32, 30.21], [-0.0, 2.59, 6.54], [-0.0, 7.77, 7.24], [-6.73, 1.3, 8.24], [-8.97, 7.77, 10.04], [-6.73, 1.29, 10.98], [0.0, 2.59, 11.88], [-6.73, 1.29, 13.71], [-8.97, 2.59, 14.63], [0.0, 0.0, 15.54], [-8.97, 2.59, 17.37], [0.0, 0.0, 18.29], [-6.73, 1.29, 19.2], [0.0, 0.0, 21.04], [-6.73, 1.29, 21.95], [-8.97, 2.59, 22.87], [-6.73, 1.29, 24.7], [-0.03, 2.58, 25.65], [-0.01, 0.01, 26.59], [-0.05, 2.61, 28.51], [-8.82, 0.08, 29.48], [-6.39, 1.43, 30.21], [-2.24, 6.47, 6.54], [-2.24, 3.88, 7.24], [-8.97, 5.18, 8.24], [-2.24, 3.88, 10.04], [-8.97, 5.18, 10.98], [-2.24, 6.47, 11.88], [0.0, 5.18, 13.71], [-2.24, 6.47, 14.63], [-2.24, 3.88, 15.54], [-2.24, 6.47, 17.37], [-2.24, 3.88, 18.29], [0.0, 5.18, 19.2], [-2.24, 3.88, 21.04], [0.0, 5.18, 21.95], [-2.24, 6.47, 22.87], [0.0, 5.18, 24.7], [-2.22, 6.47, 25.65], [-2.23, 3.9, 26.59], [-2.19, 6.49, 28.51], [-2.38, 3.96, 29.48], [-8.85, 5.2, 30.12], [-2.61, 5.3, 43.9], [-4.11, 7.24, 42.84], [-2.61, 5.3, 41.27], [-4.1, 7.24, 39.93], [-2.61, 5.3, 38.53], [-4.1, 7.24, 37.13], [-2.59, 5.29, 35.65], [-4.08, 7.21, 34.34], [-2.74, 5.37, 32.62], [-4.16, 7.57, 31.55], [-2.61, 1.42, 43.9], [-4.11, 3.36, 42.84], [-2.61, 1.42, 41.27], [-4.1, 3.36, 39.93], [-2.61, 1.42, 38.53], [-4.1, 3.36, 37.13], [-2.63, 1.43, 35.8], [-4.09, 3.4, 34.31], [-2.53, 1.39, 33.03], [-3.95, 3.17, 31.53], [-5.6, 5.3, 43.9], [-7.1, 7.24, 42.84], [-5.6, 5.3, 41.27], [-7.09, 7.24, 39.93], [-5.6, 5.3, 38.53], [-7.09, 7.24, 37.13], [-5.61, 5.3, 35.76], [-7.1, 7.28, 34.31], [-5.57, 5.36, 32.99], [-7.25, 7.05, 31.53], [-5.6, 1.42, 43.9], [-7.1, 3.36, 42.84], [-5.6, 1.42, 41.27], [-7.09, 3.36, 39.93], [-5.6, 1.42, 38.53], [-7.09, 3.36, 37.13], [-5.59, 1.42, 35.76], [-7.11, 3.33, 34.34], [-5.63, 1.47, 32.99], [-7.04, 3.69, 31.55], [-8.59, 5.3, 43.9], [-1.12, 7.24, 42.84], [-8.59, 5.3, 41.27], [-1.11, 7.24, 39.93], [-8.59, 5.3, 38.53], [-1.11, 7.24, 37.13], [-8.57, 5.31, 35.8], [-1.13, 7.23, 34.34], [-8.67, 5.27, 33.03], [-1.12, 7.23, 31.6], [-8.59, 1.42, 43.9], [-1.12, 3.36, 42.84], [-8.59, 1.42, 41.27], [-1.11, 3.36, 39.93], [-8.59, 1.42, 38.53], [-1.11, 3.36, 37.13], [-8.61, 1.4, 35.65], [-1.09, 3.34, 34.34], [-8.46, 1.48, 32.62], [-1.11, 3.34, 31.6]], "largest_force_eV_per_A": 0.041}, "run_times": ["structure search with the learned potential PET-MAD and D3 (144 atoms): 252 s on 16 vCPUs (AMD EPYC).", "r²SCAN+rVV10 potentials and edges of a bulk crystal in our DFT code (3 atoms): 4 s on 16 vCPUs (AMD EPYC).", "HSE06 band edges of a bulk crystal in our DFT code (3 atoms): 9 s on 16 vCPUs (AMD EPYC).", "r²SCAN+rVV10 relaxation of a slab in our DFT code, 5 runs (60 to 144 atoms): 89 to 733 s each on 16 vCPUs (Intel Xeon).", "r²SCAN+rVV10 single point of a slab in our DFT code, 5 runs (60 to 144 atoms): 118 to 855 s each on 16 vCPUs (Intel Xeon)."]}